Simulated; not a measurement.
{"material": "P-3m1 SbTe(0001) on Pnma GeS(100)", "family": "junctions of semiconductors and insulators", "design": {"substrate": "GeS", "film": "SbTe", "fit": 1}, "method": "Our DFT code. r²SCAN+rVV10 with PAW at 480 eV and a dipole correction, on two stoichiometric slabs that meet at one interface, in vacuum. A metal's slab is about 12 Å thick, and another's about 18 to 22 Å, or less in the densest crystals. The learned potential PET-MAD, with D3, thins the strained film, relaxes each slab's far face, and searches the placings of a few stored endings. It moves a magnetic metal, and some other magnets, only as a whole, and those thin as a usual metal does. For up to three pairs of endings, DFT then relaxes up to 6 Å on each side of the interface, with the rest of the film rigid, and the same atoms of each slab alone. The values are those of the pair with the highest work of separation less the cost of its two cuts, which is the potential's less what the bare slabs gain in DFT. Band edges are the unstrained bulk crystals' in HSE06, plus spin–orbit shifts from r²SCAN in VASP where an element is as heavy as Cu (in a magnet, only with Se, Br, Te or I). They are lined up by the atoms' potentials in each slab's middle, and followed to the interface along any field there. Where a metal's carriers enter r²SCAN's own bands, they are read just behind the relaxed atoms. The crystals were relaxed once beforehand in VASP's r²SCAN+rVV10, and PET-MAD ranked their faces.", "check_against_measurements": {"summary": "The valence offsets were compared with published measurements on 103 pairs, whatever face was measured, and the conduction offsets on 40, many of them derived from measured gaps. They were 0.91 and 0.93 eV off (root mean square). Half of the valence offsets were within 0.38 eV, but 19 missed by over 1 eV, and the worst by 3.9 eV. Sorted afterwards, those with a face that is said to be made neutral by a partly filled plane, or with a warning of a field, did no better than predicting no change, and those with a gap of over 6 eV were about 1.2 eV off. The work and the dipole are unchecked. About a fifth of the library was added after this comparison: most of its magnets, ordered alloys and semimetals, every crystal of over 24 atoms, and those with Pr, Nd or a noble gas.", "properties": {"valence offset": {"bar": "missed, with a mean error in a change of 0.92 eV, against a bar of 0.35 and 1.76 for predicting no change", "least_change_taken_as_resolved": "0.95 eV"}, "conduction offset": {"bar": "missed, with a mean error in a change of 0.70 eV, against a bar of 0.35 and 1.42 for predicting no change", "least_change_taken_as_resolved": "0.95 eV"}}}, "no_result": "The band edges of bulk SbTe couldn't be calculated, so no DFT was run on the interface. The electrons did not reach self-consistency.", "run_times": ["structure search with the learned potential PET-MAD and D3 (64 atoms): 82 s on 16 vCPUs (Intel Xeon).", "r²SCAN+rVV10 potentials and edges of a bulk crystal in our DFT code, 2 runs (8 to 12 atoms): 6 s each on 16 vCPUs (AMD EPYC, Intel Xeon).", "HSE06 band edges of a bulk crystal in our DFT code, 2 runs (8 to 12 atoms): 6 to 38 s each on 16 vCPUs (AMD EPYC)."]}